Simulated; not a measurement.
{"material": "P2₁3 PdGa(111) on P-3m1 CaZn₂P₂(0001)", "family": "metals on semiconductors and insulators", "design": {"substrate": "CaZn2P2", "film": "PdGa", "fit": 1}, "method": "One abrupt interface between two stoichiometric slabs in vacuum, at 0 K, with the film strained to the substrate. Indices are on the axes of each space group's standard setting. Each crystal was relaxed beforehand in r²SCAN+rVV10 in VASP. The learned potential PET-MAD ranked its faces and endings, and with D3 chose the arrangement, and but for magnetic metals and some other magnets set the film's thinning and inner displacements and each slab's far face, which DFT holds as they are. r²SCAN+rVV10 in our DFT code (PAW, 480 eV, dipole correction) relaxed up to 6 Å on each side of the interface, and the same atoms of each slab alone, for up to three pairs of endings. The values are those of the pair with the highest work of separation less the cost of its two cuts, which is the potential's less what the bare slabs gain in DFT. Band edges are those of the unstrained bulk crystals in HSE06, plus any spin–orbit shift from r²SCAN in VASP, lined up by the atoms' potentials in each slab's middle, and followed to the interface along any field there.", "check_against_measurements": {"summary": "The barriers were compared with published measurements on 249 pairs, whatever face was measured and with a pair's two barriers related by its measured gap, and were 0.45 eV off for electrons and 0.53 for holes (root mean square), with the largest misses on wide gaps. Their differences between two substrates under one metal beat predicting none, though for electrons only narrowly without the gaps of over 5 eV, but those between two metals on one substrate didn't: they were 0.44 eV off against 0.38, though 70% of those measured at 0.2 eV or more had the right sign. The works were compared with those of 62 pairs, mostly from liquid drops on ceramics or glass and then raised by 28% (the median by which the solid metals' calculated surface energies exceed their liquids' measured surface tensions), and were 0.76 J/m² too high on average, most of all on nitrides, SiC and diamond, and their differences were worse than predicting none (1.04 against 0.54 J/m²). The dipole is unchecked. Where two metals' barriers were calculated to differ by 0.65 eV or more, the measured difference was typically a third of that, so a ranking of metals is the calculation's, and may not hold in real contacts. The 25 electron barriers that were calculated at 0.6 eV or less, with 1.5 eV or more for holes, were 0.5 eV too low on average. About a fifth of the library was added after this comparison: most of its magnets, ordered alloys and semimetals, every crystal of over 24 atoms, and those with Pr, Nd or a noble gas. Eleven electron barriers with those metals, seven of them Cr's, were then 0.77 eV off, or 0.43 without Cr on BN, which was 2.2 eV too low. Three more were stopped unfinished.", "properties": {"electron barrier": {"bar": "missed, with an error in a change of substrate of 0.63 eV, against a bar of 0.40 and 1.31 for predicting no change", "least_change_taken_as_resolved": "0.65 eV"}, "hole barrier": {"bar": "missed, with an error in a change of substrate of 0.80 eV, against a bar of 0.40 and 1.71 for predicting no change", "least_change_taken_as_resolved": "0.8 eV"}}, "failed": {"a barrier's change between two metals on one substrate": "an error of 0.44 eV, against a bar of 0.40 and 0.38 for predicting no change", "work of separation": "an error in a change of 1.04 J/m², against a bar of 0.45 and 0.54 for predicting no change"}}, "known_limit": "Against measurements of liquid metals on crystals with a gap, this method's works of separation did worse than predicting no change. They are those of ideal, clean faces, and can be many times the measured ones, above all on diamond, SiC and nitrides.", "warnings": ["Nothing tests how far the two crystals would react in time, or whether this interface could be grown. Other faces, endings or oxygen contents can give very different values."], "substrate": {"formula": "CaZn2P2", "space_group": "P-3m1", "lattice_lengths_A": [4.004, 4.004, 6.79], "face": "(0001)", "cells_in_the_ending": 1, "outer_planes_before_relaxing": "Zn, P at 0.7 Å, Ca at 2.5 Å", "on_the_relaxed_bare_face": "each element's outermost atom lies at a depth of 0.0 Å for Zn, 0.4 Å for P and 2.3 Å for Ca", "hse06_gap_eV": 1.5, "r2scan_rvv10_gap_without_spin_orbit_coupling_eV": 1.08, "spin_orbit_coupling_included": true, "bare_ionisation_energy_eV": 4.83, "bare_electron_affinity_eV": 3.33}, "film": {"formula": "PdGa", "space_group": "P2_13", "lattice_lengths_A": [4.889, 4.889, 4.889], "face": "(111)", "cells_in_the_ending": 1, "outer_planes_before_relaxing": "Pd₃, Ga₃ at 0.8 Å, PdGa at 1.8 Å, Pd₃ at 2.8 Å", "on_the_relaxed_bare_face": "each element's outermost atom lies at a depth of 0.0 Å for Pd and 0.5 Å for Ga", "note": "The lattice lengths are the unstrained crystal's, and the bare levels the strained film's.", "bare_work_function_eV": 4.77}, "fit": "1 cell of PdGa(111) on 3 of CaZn₂P₂(0001), with [1-10] along [1-100], in 41.6 Å² and 100 atoms; the film is strained by +0.3% and +0.3% in the plane and −0.2% along its normal", "values": {"electron_barrier_eV": 1.13, "hole_barrier_eV": 0.37, "work_of_separation_J_per_m2": 1.94, "shortest_distance_across_A": 2.44, "interface_dipole_eV": 0.31}, "standard_errors": {}, "definitions": {"electron_barrier_eV": "The substrate's conduction edge less the Fermi level.", "hole_barrier_eV": "The Fermi level less the substrate's valence edge.", "work_of_separation_J_per_m2": "The energy to part the interface into two relaxed slabs, with the film still strained.", "shortest_distance_across_A": "The shortest distance between an atom of the substrate and one of the film.", "interface_dipole_eV": "How far joining raises the film's levels against the substrate's, from where a common vacuum level puts them."}, "search": ["the learned potential PET-MAD, with D3's dispersion, relaxed 48 placings of 3 pairs of endings, and has a work of separation of 2.11 J/m² for this one", "CaZn₂P₂ ends, before relaxing and in one cell of its face, in Zn, P at 0.7 Å, Ca at 2.5 Å", "PdGa ends, before relaxing and in one cell of its face, in Pd₃, Ga₃ at 0.8 Å, PdGa at 1.8 Å, Pd₃ at 2.8 Å", "PdGa is chiral, and the search may have laid it in either hand"], "other_endings": ["in the same DFT with PdGa ending in PdGa, Pd₃ at 1.2 Å, Ga₃ at 2.1 Å, PdGa at 3.0 Å, which ranks 0.23 J/m² behind: electron barrier 0.45 eV, hole barrier 1.05 eV, dipole +0.73 eV and work of separation 1.78 J/m², with a bare work function of 4.52 eV for PdGa and Pd–Zn nearest across (its joined cell's furthest atom, of Ga, moved 0.39 Å)", "in the same DFT with PdGa ending in Ga, Pd₃ at 0.9 Å, Ga₃ at 1.8 Å, PdGa at 2.7 Å, which ranks 0.34 J/m² behind: electron barrier 0.49 eV, hole barrier 1.00 eV, dipole +0.89 eV and work of separation 1.60 J/m², with a bare work function of 4.72 eV for PdGa and Pd–P nearest across (its joined cell's furthest atom, of Ga, moved 0.38 Å)"], "bonding": "shortest distance across 2.44 Å (Pd–P, the film's atom first); contacts within 1.17 times their covalent radii and 0.7 Å of both atoms' shortest: Pd–P 7.2 per nm² at 2.44 Å, Pd–Zn 16.8 per nm² at 2.65–3.04 Å", "structure": {"cell_A": [[0.0, 6.935, 0.0], [-6.006, -3.467, 0.0], [0.0, 0.0, 53.76]], "symbols": "Zn P Ca P Zn Zn P Ca P Zn Zn P Ca P Zn Zn P Ca P Zn Zn P Ca P Zn Zn P Ca P Zn Zn P Ca P Zn Zn P Ca P Zn Zn P Ca P Zn Zn P Ca P Zn Zn P Ca P Zn Zn P Ca P Zn Ga Pd Ga Ga Ga Pd Pd Pd Ga Pd Ga Ga Ga Pd Pd Pd Ga Pd Ga Ga Ga Pd Pd Pd Ga Pd Ga Ga Ga Pd Pd Pd Ga Pd Ga Ga Ga Pd Pd Pd", "substrate_atoms": 60, "positions_from_the_learned_potential_A": [[-2.0, 1.16, 6.92], [-4.01, 2.31, 7.27], [-4.0, -0.0, 9.19], [-2.0, 1.16, 10.96], [-4.0, 2.31, 11.65], [-2.0, 1.16, 13.46], [-4.0, 2.31, 14.17], [-4.0, -0.0, 15.95], [-2.0, 1.16, 17.74], [-4.0, 2.31, 18.44], [-2.0, 1.16, 20.25], [-4.0, 2.31, 20.96], [-4.0, -0.0, 22.74], [-2.0, 1.16, 24.53], [-4.0, 2.31, 25.23], [-2.0, 1.16, 27.04], [-4.01, 2.31, 27.73], [-4.01, 0.0, 29.53], [-1.96, 1.16, 31.28], [-4.0, 2.32, 31.78], [-4.01, -2.31, 6.92], [-0.0, 2.31, 7.27], [-0.0, -0.0, 9.19], [-4.0, 4.62, 10.96], [0.0, 2.31, 11.65], [-4.0, -2.31, 13.46], [0.0, 2.31, 14.17], [0.0, 0.0, 15.95], [-4.0, -2.31, 17.74], [0.0, 2.31, 18.44], [-4.0, -2.31, 20.25], [0.0, 2.31, 20.96], [0.0, 0.0, 22.74], [-4.0, -2.31, 24.53], [0.0, 2.31, 25.23], [-4.0, -2.31, 27.04], [-0.0, 2.31, 27.74], [-6.0, -3.46, 29.53], [-4.02, -2.28, 31.27], [-6.0, -1.15, 32.27], [-0.0, 4.62, 6.92], [-2.0, -1.16, 7.27], [-2.0, 3.47, 9.19], [-0.0, 4.62, 10.96], [-2.0, 5.78, 11.65], [0.0, 4.62, 13.46], [-2.0, 5.78, 14.17], [-2.0, 3.47, 15.95], [0.0, 4.62, 17.74], [-2.0, 5.78, 18.44], [0.0, 4.62, 20.25], [-2.0, 5.78, 20.96], [-2.0, 3.47, 22.74], [0.0, 4.62, 24.53], [-2.0, 5.78, 25.23], [0.0, 4.62, 27.04], [-2.0, 5.78, 27.74], [-1.99, 3.46, 29.53], [-0.01, 4.59, 31.28], [-2.0, -1.15, 32.01], [-1.99, -1.13, 46.84], [-3.99, 2.33, 46.21], [-5.7, -2.9, 45.62], [-4.61, -0.0, 45.62], [-1.66, 2.97, 45.63], [-2.1, 0.59, 44.83], [-3.42, 4.84, 44.83], [-0.44, 5.05, 44.83], [-3.99, 2.33, 43.8], [-5.99, -1.13, 43.6], [-1.75, 4.08, 42.85], [-0.63, -0.07, 42.85], [-3.6, -0.49, 42.85], [-4.17, 4.08, 41.98], [-5.42, 1.31, 41.97], [-2.4, 1.61, 41.97], [-6.0, -1.14, 41.08], [-1.99, -1.13, 40.8], [-3.74, 0.6, 40.04], [-2.62, 3.42, 40.04], [-5.62, 2.98, 40.04], [-0.13, 4.07, 39.19], [-1.43, 1.34, 39.19], [-4.42, -1.89, 39.19], [-1.99, -1.14, 38.27], [-3.99, 2.33, 38.03], [-5.75, -2.88, 37.25], [-4.61, -0.05, 37.25], [-1.62, 2.99, 37.25], [-2.16, 0.61, 36.4], [-3.42, 4.78, 36.4], [-0.4, 5.07, 36.4], [-4.0, 2.33, 35.46], [-5.99, -1.14, 35.25], [-1.76, 3.96, 34.48], [-0.51, -0.02, 34.48], [-3.7, -0.41, 34.48], [-4.09, 4.2, 33.66], [-5.57, 1.31, 33.66], [-2.33, 1.48, 33.66]], "relaxed_positions_A": [[-2.0, 1.16, 6.92], [-4.01, 2.31, 7.27], [-4.0, -0.0, 9.19], [-2.0, 1.16, 10.96], [-4.0, 2.31, 11.65], [-2.0, 1.16, 13.46], [-4.0, 2.31, 14.17], [-4.0, 0.0, 15.95], [-2.0, 1.16, 17.74], [-4.0, 2.31, 18.44], [-2.0, 1.16, 20.25], [-4.0, 2.31, 20.96], [-4.0, 0.0, 22.74], [-2.0, 1.16, 24.53], [-4.0, 2.31, 25.23], [-2.0, 1.16, 27.04], [-4.0, 2.31, 27.74], [-4.01, -0.0, 29.52], [-1.97, 1.15, 31.31], [-4.0, 2.32, 31.82], [-4.01, -2.31, 6.92], [-0.0, 2.31, 7.27], [-0.0, -0.0, 9.19], [-4.0, 4.62, 10.96], [0.0, 2.31, 11.65], [-4.0, -2.31, 13.46], [0.0, 2.31, 14.17], [0.0, 0.0, 15.95], [-4.0, -2.31, 17.74], [0.0, 2.31, 18.44], [-4.0, -2.31, 20.25], [0.0, 2.31, 20.96], [0.0, 0.0, 22.74], [-4.0, -2.31, 24.53], [0.0, 2.31, 25.23], [-4.0, -2.31, 27.04], [0.0, 2.31, 27.74], [-6.0, -3.46, 29.52], [-4.02, -2.28, 31.31], [-6.01, -1.16, 32.25], [-0.0, 4.62, 6.92], [-2.0, -1.16, 7.27], [-2.0, 3.47, 9.19], [-0.0, 4.62, 10.96], [-2.0, 5.78, 11.65], [0.0, 4.62, 13.46], [-2.0, 5.78, 14.17], [-2.0, 3.47, 15.95], [0.0, 4.62, 17.74], [-2.0, 5.78, 18.44], [0.0, 4.62, 20.25], [-2.0, 5.78, 20.96], [-2.0, 3.47, 22.74], [0.0, 4.62, 24.53], [-2.0, 5.78, 25.23], [0.0, 4.62, 27.04], [-2.0, 5.78, 27.75], [-2.0, 3.46, 29.52], [-0.02, 4.59, 31.32], [-2.0, -1.16, 31.99], [-1.99, -1.13, 46.92], [-3.99, 2.33, 46.29], [-5.7, -2.9, 45.7], [-4.61, -0.01, 45.7], [-1.66, 2.96, 45.71], [-2.1, 0.58, 44.91], [-3.42, 4.84, 44.91], [-0.44, 5.04, 44.9], [-3.99, 2.33, 43.88], [-5.99, -1.14, 43.68], [-1.75, 4.08, 42.93], [-0.63, -0.07, 42.93], [-3.6, -0.49, 42.93], [-4.17, 4.07, 42.06], [-5.42, 1.31, 42.05], [-2.4, 1.61, 42.05], [-6.0, -1.14, 41.16], [-1.99, -1.14, 40.87], [-3.74, 0.6, 40.11], [-2.62, 3.42, 40.12], [-5.62, 2.97, 40.12], [-0.13, 4.07, 39.27], [-1.43, 1.34, 39.27], [-4.42, -1.89, 39.27], [-1.99, -1.14, 38.34], [-3.99, 2.32, 38.07], [-5.74, -2.88, 37.32], [-4.63, -0.05, 37.32], [-1.62, 2.98, 37.32], [-2.14, 0.59, 36.46], [-3.42, 4.8, 36.46], [-0.42, 5.06, 36.45], [-4.0, 2.33, 35.51], [-6.0, -1.14, 35.28], [-1.77, 3.95, 34.53], [-0.51, -0.03, 34.53], [-3.7, -0.42, 34.53], [-4.1, 4.19, 33.7], [-5.57, 1.31, 33.71], [-2.33, 1.47, 33.71]], "largest_force_eV_per_A": 0.045}, "run_times": ["structure search with the learned potential PET-MAD and D3 (100 atoms): 156 s on 16 vCPUs (Intel Xeon).", "r²SCAN+rVV10 potentials and edges of a bulk crystal in our DFT code (5 atoms): 6 s on 16 vCPUs (AMD EPYC).", "HSE06 band edges of a bulk crystal in our DFT code (5 atoms): 8 s on 16 vCPUs (AMD EPYC).", "r²SCAN+rVV10 relaxation of a slab in our DFT code, 7 runs (40 to 100 atoms): 74 to 765 s each on 16 vCPUs (Intel Xeon).", "r²SCAN+rVV10 single point of a slab in our DFT code, 7 runs (40 to 100 atoms): 65 to 542 s each on 16 vCPUs (Intel Xeon)."]}